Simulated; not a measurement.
{"formula": "RaSr3I8", "space_group": "R-3m", "property": "Bader charges", "method": {"name": "r²SCAN+rVV10, with Bader's analysis of the density", "program": "our DFT code", "known_error": "In our tests on over 100 crystals, our DFT code's and VASP's mean charges of an element differed by 0.01 e in the median, and by about 0.3 e at most, in perchlorates, where our DFT code's match a calculation with all the electrons."}, "notes": ["A Bader charge is not an oxidation state: in a salt it's usually smaller, and in an alloy it also counts how the atoms share the space.", "Our own script averages the atoms' charges, and gives any maximum of the density on a bond between two like atoms of a non-metal or metalloid to those atoms.", "The values leave out spin–orbit coupling.", "The remaining notes are on the crystal's structure and ground state.", "Nearly all the compounds of Ra from which the hull is built are copies of like elements' compounds, so a missing competing phase is likelier than usual.", "The gap of a halide in r²SCAN+rVV10 is typically 25 to 35% too narrow, by our tests.", "With spin–orbit coupling a gap in r²SCAN+rVV10 is usually too narrow, so it needn't be nearer the real one than the gap without."], "values": {"mean_charges_e": {"Ra": 1.54, "Sr": 1.55, "I": -0.77}, "mean_basin_volumes_Å3": {"Ra": 34.0, "Sr": 20.9, "I": 57.3}}, "structure": {"cell": {"a": 9.855, "c": 20.386}, "sites": [["Ra", "3a", 0, 0, 0], ["Sr", "9e", 0.5, 0, 0], ["I", "6c", 0, 0, 0.247], ["I", "18h", 0.1565, 0.8435, 0.5798]], "relaxed_in": "r²SCAN+rVV10", "starting_structure": "a guess, made by putting other elements into another crystal's structure, with its cell estimated from like compounds, by learned potentials and a fit to DFT's volumes"}, "ground_state": {"method": "r²SCAN+rVV10", "program": "our DFT code", "energy_above_hull_meV_per_atom": 52, "magnetic_order": "none"}, "notes_on_the_results": {"notes": ["The basins leave out 3% of the cell, where the density is under 0.001 electrons per bohr³."]}, "run_times": {"this_property": ["Our DFT code, r²SCAN+rVV10 single point with Bader charges (12 atoms, 80 k-points): 87 s on 4 vCPUs (Intel Xeon)."]}}